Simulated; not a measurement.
{"formula": "Sc2TaMn5B2", "space_group": "P4/mbm", "property": "magnetic ground state among collinear orders", "method": {"name": "r²SCAN", "program": "dft", "known_error": "On metals of V to Ni other than oxides and halides in our tests, it told rightly whether a magnet has a net moment or is an antiferromagnet in 82 of 96, made strong magnets' net moments 14% too large on average, and gave moments to 13 of 22 that have no magnetic order. Its competing phases and elements may have used any of our builds. Put on one zero, their energies agreed within 0.13 meV per atom in nine of ten, but about one magnetic run in fifty ended in another state."}, "notes": ["The moments are spins alone, and a site's is that within a sphere whose radius is about 0.4 of its atom's shortest bond.", "A label such as Mn1 counts that element's sites, in the structure's order.", "The values with spin–orbit coupling rest on a further run, with no atom moved and the spins started along c. All the others leave it out.", "Moments that are too large can reverse the polarisation's sign, as they do in iron.", "In our tests r²SCAN made most magnetic metals' net moments too large, a few by over half. A weak moment can be several times too large, and even a large one may not be real.", "The magnetic orders were compared without spin–orbit coupling, which is strong on Ta, and can change which is lowest."], "caution": "Some of these results are doubtful; see the notes after them.", "structure": {"cell": {"a": 9.164, "c": 3.106}, "sites": [["Sc", "4g", 0.1759, 0.6759, 0], ["Ta", "2a", 0, 0, 0], ["Mn", "2c", 0, 0.5, 0.5], ["Mn", "8j", 0.0688, 0.2241, 0.5], ["B", "4g", 0.3823, 0.8823, 0]], "relaxed_in": "r²SCAN", "starting_structure": "a guess, made by putting other elements into a known structure and scaling its cell"}, "values": {"magnetic_order": "ferrimagnetic", "kind_of_order_is_decided_in_this_method": true, "net_moment_μB_per_formula_unit": 9.66, "magnetisation_T": 0.86, "site_moments_μB": {"Sc": -0.31, "Ta": -0.71, "Mn1": 2.24, "Mn2": 2.39, "B": -0.23}, "spin_polarisation_at_fermi_level_percent": -29, "with_spin_orbit": {"sizes_of_spin_moments_μB": {"Sc": 0.31, "Ta": 0.7, "Mn": {"from": 2.21, "to": 2.38}, "B": 0.23}, "net_spin_moment_μB_per_formula_unit": 9.62}, "without_it_on_the_same_k_points": {"sizes_of_spin_moments_μB": {"Sc": 0.31, "Ta": 0.71, "Mn": {"from": 2.21, "to": 2.38}, "B": 0.23}, "net_spin_moment_μB_per_formula_unit": 9.61}, "list_of_orders": [{"order": "parallel spins on Mn1 and Mn2 with Ta opposed", "energy_meV_per_magnetic_atom": 0}, {"order": "spins opposed in all of the Mn1–Mn2 pairs at 2.61 Å, none of the Mn2–Mn2 pairs at 3.04 Å and none of the Mn1–Mn1 pairs at 3.11 Å", "energy_meV_per_magnetic_atom": 85}, {"order": "spins opposed in none of the Mn1–Mn2 pairs at 2.61 Å, none of the Mn2–Mn2 pairs at 3.04 Å and half of the Mn1–Mn1 pairs at 3.11 Å", "energy_meV_per_magnetic_atom": 85}]}, "ground_state": {"method": "r²SCAN", "program": "dft", "energy_above_hull_meV_per_atom": 132}, "notes_on_the_results": {"notes": ["By their coarse meshes of k-points, the list's energies can be several meV off.", "The polarisation is averaged over about 0.1 eV, and is negative since it favours the minority spin.", "This is the lowest state found from 19 collinear starts. The list's distances and energies, per Mn, are from rougher runs with fewer k-points, on the structure relaxed from parallel spins. With the two compared states relaxed and with the full k-points, the best other state whose large spins aren't parallel lies 69 meV per Mn higher. The list leaves out further states, from +109 up."]}}